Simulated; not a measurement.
{"series": "Cu clusters on Ir(111)", "what_changes": "the number of atoms", "about": "These values are gathered from the members' own records, and the series may have further members that aren't given here. A pair of members is compared in the methods that have both. The methods disagree on it if two put it in opposite orders, each by more than any stated margin, and it's otherwise too close to tell if one is within that margin. Signs are counted likewise. A percentage is null where the mean size is within the margin. Agreement between methods doesn't show that they're right.", "quantities": [{"quantity": "heaped less flat, for the whole cluster (positive if flat is lower), in eV", "methods_and_checks": ["Slab DFT in our DFT code, on the lowest flat and heaped clusters that a search with learned potentials and DFT found. Each semilocal method relaxed those, and any hybrid's or VASP's values are single points. A positive binding is a gain. One that breaks or much stretches a bond of the slab counts as reacted, and is used only where no other was found, or where most clusters react. A cluster is heaped if an atom sits on top of others, or stands over 1.2 Å above one and clearly further from the slab, so an upright one counts. Any other is called flat, and can be tilted, puckered or even three-dimensional. Either may be a saddle. This method missed our own marks against measurements. In r²SCAN+rVV10, dimers' binding on metals had a median error of 47% (0.09 eV; always guessing the measured median gives 34%), too strong in 6 of 14, with the right sign in 10 of 11 changes over 0.1 eV. Lone atoms' binding, nearly all on metals, had a median error of 26% (0.53 eV; always guessing the measured median gives 15%), too strong in 21 of 26, with the right sign in 48 of 62 changes over 0.1 eV. Whether the flat cluster of six is the lower gave the observed wetting in 50 of 59 pairs, and wrongly said 'wets' in 9 and 'does not wet' in 0, while guessing that metals alone are wetted gets 50. No nitride, silica or passivated face was among these. The search can miss a form's lowest cluster, and the slab, its mesh or a sheet's cell can be too small. A search of twice the effort from another seed, on 25 random pairs whose surface mostly stays intact, ended over 0.1 eV lower for 8 of 129 structures and as much higher for 1 (by at most 1.2 eV, or 11% of that one's binding against free atoms). It found 6 forms that the first hadn't, and missed 3. With a denser mesh (and a metal one layer thicker) or a wider sheet, the binding per atom of 12 clusters of four against free atoms moved by at most 0.09 eV (2%). Heaped less flat moved by at most 0.11 eV (10% of its mean size), but for one case whose new search missed the lowest heap, by 2.0 eV."], "members": [{"member": "2 atoms", "r²SCAN+rVV10": 2.32, "RPBE": 1.69, "PBEsol": 2.24}, {"member": "3 atoms", "r²SCAN+rVV10": 1.54, "RPBE": 1.06, "PBEsol": 1.48}, {"member": "4 atoms", "r²SCAN+rVV10": 0.87, "RPBE": 0.54, "PBEsol": 0.82}, {"member": "5 atoms", "r²SCAN+rVV10": 0.92, "RPBE": 0.6, "PBEsol": 0.85}, {"member": "6 atoms", "r²SCAN+rVV10": 0.86, "RPBE": 0.57, "PBEsol": 0.8}], "agreement": {"margin": 0.05, "all methods": {"on_each_member's_sign": {"agree": 5, "disagree": 0}, "on_each_pair's_order": {"agree": 7, "disagree": 0, "too_close_to_tell": 3}}, "RPBE against r²SCAN+rVV10": {"on_each_member's_sign": {"agree": 5, "disagree": 0}, "on_each_pair's_order": {"agree": 7, "disagree": 0, "too_close_to_tell": 3}, "mean_difference": -0.41, "mean_absolute_difference_as_percent_of_the_mean_size": 31.5, "mean_absolute_difference_in_changes_between_members_as_percent_of_their_mean_size": 23.4}, "PBEsol against r²SCAN+rVV10": {"on_each_member's_sign": {"agree": 5, "disagree": 0}, "on_each_pair's_order": {"agree": 7, "disagree": 0, "too_close_to_tell": 3}, "mean_difference": -0.064, "mean_absolute_difference_as_percent_of_the_mean_size": 4.9, "mean_absolute_difference_in_changes_between_members_as_percent_of_their_mean_size": 1.9}}}, {"quantity": "binding of the last atom, against a lone adatom, in eV", "methods_and_checks": ["Slab DFT in our DFT code, on the lowest flat and heaped clusters that a search with learned potentials and DFT found. Each semilocal method relaxed those, and any hybrid's or VASP's values are single points. A positive binding is a gain. One that breaks or much stretches a bond of the slab counts as reacted, and is used only where no other was found, or where most clusters react. A cluster is heaped if an atom sits on top of others, or stands over 1.2 Å above one and clearly further from the slab, so an upright one counts. Any other is called flat, and can be tilted, puckered or even three-dimensional. Either may be a saddle. This method missed our own marks against measurements. In r²SCAN+rVV10, dimers' binding on metals had a median error of 47% (0.09 eV; always guessing the measured median gives 34%), too strong in 6 of 14, with the right sign in 10 of 11 changes over 0.1 eV. Lone atoms' binding, nearly all on metals, had a median error of 26% (0.53 eV; always guessing the measured median gives 15%), too strong in 21 of 26, with the right sign in 48 of 62 changes over 0.1 eV. Whether the flat cluster of six is the lower gave the observed wetting in 50 of 59 pairs, and wrongly said 'wets' in 9 and 'does not wet' in 0, while guessing that metals alone are wetted gets 50. No nitride, silica or passivated face was among these. The search can miss a form's lowest cluster, and the slab, its mesh or a sheet's cell can be too small. A search of twice the effort from another seed, on 25 random pairs whose surface mostly stays intact, ended over 0.1 eV lower for 8 of 129 structures and as much higher for 1 (by at most 1.2 eV, or 11% of that one's binding against free atoms). It found 6 forms that the first hadn't, and missed 3. With a denser mesh (and a metal one layer thicker) or a wider sheet, the binding per atom of 12 clusters of four against free atoms moved by at most 0.09 eV (2%). Heaped less flat moved by at most 0.11 eV (10% of its mean size), but for one case whose new search missed the lowest heap, by 2.0 eV."], "members": [{"member": "2 atoms", "r²SCAN+rVV10": 0.16, "RPBE": 0.1, "PBEsol": 0.17}, {"member": "3 atoms", "r²SCAN+rVV10": 0.44, "RPBE": 0.31, "PBEsol": 0.43}, {"member": "4 atoms", "r²SCAN+rVV10": 0.33, "RPBE": 0.21, "PBEsol": 0.34}, {"member": "5 atoms", "r²SCAN+rVV10": 0.45, "RPBE": 0.31, "PBEsol": 0.45}, {"member": "6 atoms", "r²SCAN+rVV10": 0.45, "RPBE": 0.31, "PBEsol": 0.44}], "agreement": {"margin": 0.05, "all methods": {"on_each_member's_sign": {"agree": 5, "disagree": 0}, "on_each_pair's_order": {"agree": 7, "disagree": 0, "too_close_to_tell": 3}}, "RPBE against r²SCAN+rVV10": {"on_each_member's_sign": {"agree": 5, "disagree": 0}, "on_each_pair's_order": {"agree": 7, "disagree": 0, "too_close_to_tell": 3}, "mean_difference": -0.118, "mean_absolute_difference_as_percent_of_the_mean_size": 32.2, "mean_absolute_difference_in_changes_between_members_as_percent_of_their_mean_size": 25.7}, "PBEsol against r²SCAN+rVV10": {"on_each_member's_sign": {"agree": 5, "disagree": 0}, "on_each_pair's_order": {"agree": 7, "disagree": 0, "too_close_to_tell": 3}, "mean_difference": 0.0, "mean_absolute_difference_as_percent_of_the_mean_size": 2.2, "mean_absolute_difference_in_changes_between_members_as_percent_of_their_mean_size": 8.6}}}, {"quantity": "energy per atom over the bulk metal, in eV", "methods_and_checks": ["Slab DFT in our DFT code, on the lowest flat and heaped clusters that a search with learned potentials and DFT found. Each semilocal method relaxed those, and any hybrid's or VASP's values are single points. A positive binding is a gain. One that breaks or much stretches a bond of the slab counts as reacted, and is used only where no other was found, or where most clusters react. A cluster is heaped if an atom sits on top of others, or stands over 1.2 Å above one and clearly further from the slab, so an upright one counts. Any other is called flat, and can be tilted, puckered or even three-dimensional. Either may be a saddle. This method missed our own marks against measurements. In r²SCAN+rVV10, dimers' binding on metals had a median error of 47% (0.09 eV; always guessing the measured median gives 34%), too strong in 6 of 14, with the right sign in 10 of 11 changes over 0.1 eV. Lone atoms' binding, nearly all on metals, had a median error of 26% (0.53 eV; always guessing the measured median gives 15%), too strong in 21 of 26, with the right sign in 48 of 62 changes over 0.1 eV. Whether the flat cluster of six is the lower gave the observed wetting in 50 of 59 pairs, and wrongly said 'wets' in 9 and 'does not wet' in 0, while guessing that metals alone are wetted gets 50. No nitride, silica or passivated face was among these. The search can miss a form's lowest cluster, and the slab, its mesh or a sheet's cell can be too small. A search of twice the effort from another seed, on 25 random pairs whose surface mostly stays intact, ended over 0.1 eV lower for 8 of 129 structures and as much higher for 1 (by at most 1.2 eV, or 11% of that one's binding against free atoms). It found 6 forms that the first hadn't, and missed 3. With a denser mesh (and a metal one layer thicker) or a wider sheet, the binding per atom of 12 clusters of four against free atoms moved by at most 0.09 eV (2%). Heaped less flat moved by at most 0.11 eV (10% of its mean size), but for one case whose new search missed the lowest heap, by 2.0 eV."], "members": [{"member": "2 atoms", "r²SCAN+rVV10": 0.4, "RPBE": 0.24, "PBEsol": 0.41}, {"member": "3 atoms", "r²SCAN+rVV10": 0.28, "RPBE": 0.15, "PBEsol": 0.29}, {"member": "4 atoms", "r²SCAN+rVV10": 0.25, "RPBE": 0.14, "PBEsol": 0.26}, {"member": "5 atoms", "r²SCAN+rVV10": 0.2, "RPBE": 0.1, "PBEsol": 0.21}, {"member": "6 atoms", "r²SCAN+rVV10": 0.17, "RPBE": 0.08, "PBEsol": 0.19}], "agreement": {"margin": 0.04, "all methods": {"on_each_member's_sign": {"agree": 5, "disagree": 0}, "on_each_pair's_order": {"agree": 7, "disagree": 0, "too_close_to_tell": 3}}, "RPBE against r²SCAN+rVV10": {"on_each_member's_sign": {"agree": 5, "disagree": 0}, "on_each_pair's_order": {"agree": 7, "disagree": 0, "too_close_to_tell": 3}, "mean_difference": -0.118, "mean_absolute_difference_as_percent_of_the_mean_size": 45.4, "mean_absolute_difference_in_changes_between_members_as_percent_of_their_mean_size": 31.5}, "PBEsol against r²SCAN+rVV10": {"on_each_member's_sign": {"agree": 5, "disagree": 0}, "on_each_pair's_order": {"agree": 8, "disagree": 0, "too_close_to_tell": 2}, "mean_difference": 0.012, "mean_absolute_difference_as_percent_of_the_mean_size": 4.6, "mean_absolute_difference_in_changes_between_members_as_percent_of_their_mean_size": 3.7}}}]}